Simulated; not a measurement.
{"formula": "RaPaO2N", "space_group": "P4/mmm", "property": "orbital make-up of the electronic states", "method": {"name": "r²SCAN, with Löwdin's projections of the states", "program": "our DFT code", "known_error": "In our tests on 61 crystals, our DFT code and VASP agreed within 0.05 eV on a centre and 1 point on a share nine times in ten, but another choice of orbitals often changes a share by 10 to 60% of itself, and typically moves a centre by 0.1 eV, or by 0.3 for an early metal's d and 0.7 for a metal's p."}, "notes": ["Our DFT code projects the states on free atoms' orbitals, made orthogonal by Löwdin's method, and our own script averages over energy, so counts and shares are approximate.", "A shell's centre is the mean energy of the middle 80% of its filled states, over all its element's atoms, and its marks are the means around their 10% and 90% points. Its count includes its share of the bonds, so a formally empty shell has one too.", "What a shell has below the lowest energy that is counted, as in the 2s bands of N, O and F, is left out, so its count can be short.", "Energies are from the valence-band top, and states are counted down to −12 eV. A shell may have gaps between its marks, so its centre is a mean and needn't be a level. Weight in a distant band can pull a mark far out, and the centre too.", "In reality the 5f states of Pa are much changed by spin–orbit coupling and by correlation, which are left out, so their figures are only a rough guide.", "The shares of the highest filled and the lowest empty state are means over any states that are degenerate with them. Those within 0.3 eV can differ, since a flatter band nearby can outweigh that state.", "The rest of the states lies in shells that aren't named, such as most elements' outer s, or in no orbital, as between the atoms. Most metals' empty p shells aren't projected on, so their neighbours' counts and shares take in part of that weight.", "The empty d shell of Ra is projected on for the shares, and not for the counts.", "The d shells of Ra and Pa are wide enough to take in part of the neighbours' states, so their weight in the filled states can be too high.", "The remaining notes are on the crystal's structure and ground state.", "Nearly all the compounds of Ra from which the hull is built are copies of like elements' compounds, so a missing competing phase is likelier than usual.", "Few compounds of Pa have been made, so a missing competing phase is likelier than usual.", "Where empty 5f levels set the gap, that in r²SCAN can be far narrower than a hybrid functional's, and we haven't tested it against measurement.", "With spin–orbit coupling a gap in r²SCAN is usually too narrow, so it needn't be nearer the real one than the gap without."], "values": {"filled_shells": {"Pa 6d": {"electrons_per_atom": 1.9, "centre_eV": -4.01, "lower_mark_eV": -8.4, "upper_mark_eV": -1.8}, "Pa 5f": {"electrons_per_atom": 1.7, "centre_eV": -2.44, "lower_mark_eV": -4.8, "upper_mark_eV": -0.5}, "O 2p": {"electrons_per_atom": 4.8, "centre_eV": -3.7, "lower_mark_eV": -4.9, "upper_mark_eV": -2.3}, "N 2p": {"electrons_per_atom": 4.0, "centre_eV": -1.83, "lower_mark_eV": -3.5, "upper_mark_eV": -0.9}}, "shares_within_0.3_eV_of_the_valence_band_top_percent": {"N 2p": 43, "Pa 5f": 42, "O 2p": 5, "Pa 6d": 1, "the rest": 8}, "shares_within_0.3_eV_of_the_conduction_band_bottom_percent": {"Pa 5f": 96, "Ra 6d": 2, "the rest": 1}, "shares_of_the_highest_filled_state_percent": {"N 2p": 44, "Pa 5f": 37, "O 2p": 10, "the rest": 9}, "shares_of_the_lowest_empty_state_percent": {"Pa 5f": 98, "the rest": 2}}, "structure": {"cell": {"a": 4.505, "c": 4.365}, "sites": [["Ra", "1a", 0, 0, 0], ["Pa", "1d", 0.5, 0.5, 0.5], ["O", "2e", 0, 0.5, 0.5], ["N", "1c", 0.5, 0.5, 0]], "relaxed_in": "r²SCAN", "starting_structure": "a guess, made by putting other elements into a known structure and scaling its cell"}, "ground_state": {"method": "r²SCAN", "program": "our DFT code", "energy_above_hull_meV_per_atom": 0, "magnetic_order": "none"}, "run_times": {"this_property": ["Our DFT code, r²SCAN single point with density of states, 2 runs (5 atoms, 6×6×6 k-mesh, 1,872-point k-mesh for the density of states): 37 s each on 4 vCPUs (Intel Xeon).", "Of these, the runs added for the analysis of the shells (methods run: r²SCAN) used 2.5 vCPU-minutes.", "Of these, the runs added for the analysis of the band edges (methods run: r²SCAN) used 2.5 vCPU-minutes.", "A calculation may also rest on runs that weren't added for it."]}}